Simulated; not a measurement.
{"formula": "Ra4PbO5", "space_group": "I4", "property": "band gap", "method": {"name": "HSE06, without phonons or spin–orbit coupling, but for the values that name the coupling", "program": "dft", "known_error": "In our tests on 150 semiconductors to which it gave 1 to 4 eV, HSE06 missed the measured gap by 0.3 eV on average, and was up to about 1 eV too narrow in ionic ones."}, "notes": ["The change that spin–orbit coupling makes to the gap is from HSE06 made self-consistent with it.", "Coordinates of k are in the reciprocal axes of the conventional cell.", "The remaining notes are on the crystal's structure and ground state.", "Nearly all the compounds of Ra from which the hull is built are copies of like elements' compounds, so a missing competing phase is likelier than usual."], "caution": "The crystal's structure or ground state is in some doubt; see the notes after the results.", "structure": {"cell": {"a": 8.811, "c": 5.767}, "sites": [["Ra", "8c", 0.1047, 0.2969, 0], ["Pb", "2a", 0, 0, 0.4949], ["O", "2a", 0, 0, 0.1241], ["O", "8c", 0.0941, 0.2979, 0.4991]], "relaxed_in": "r²SCAN", "starting_structure": "a guess, made by putting other elements into another crystal's structure, with its cell estimated from like compounds, by learned potentials and a fit to DFT's volumes"}, "values": {"band_gap_eV": 3.49, "gap_type": "indirect", "valence_top_at": "zone-boundary point k = (0.5, 0, 0.5)", "conduction_bottom_at": "zone-boundary point k = (0.5, 0.5, 0)", "least_direct_gap_eV": 3.81, "least_direct_gap_at": "zone-boundary point k = (0.5, 0.5, 0)", "band_gap_with_spin_orbit_eV": 3.47, "least_direct_gap_with_spin_orbit_eV": 3.7}, "ground_state": {"method": "r²SCAN", "program": "dft", "energy_above_hull_meV_per_atom": 32, "band_gap_eV": 2.85, "band_gap_with_spin_orbit_eV": 2.84, "magnetic_order": "none"}, "notes_on_the_results": {"notes": ["The remaining notes are on the crystal's structure and ground state.", "The crystal's relaxation moved far from the starting structure."]}, "run_times": {"this_property": ["HSE06 single point with band energies, 2 runs (10 atoms): 18 s (3×3×3 k-mesh, bands at 2 k-points) and 25 s (45 k-points, bands at 4 k-points) on 16 vCPUs (Intel Xeon).", "HSE06+SOC single point with band energies (10 atoms, 3×3×3 k-mesh, bands at 2 k-points): 8.3 min on 32 vCPUs (AMD EPYC).", "Together these used 4.6 vCPU-hours."]}}